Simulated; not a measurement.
{"reaction": "W((CH3)3CN)2(N(CH3)2)2 + SiH4 → W((CH3)3CN)2(N(CH3)2)(SiH3) + HN(CH3)2", "what": "Silylation in the gas: the SiH3 of SiH4 takes the place of N(CH3)2 on W, and that leaves with its H.", "abbreviations": {"(CH3)3CN": "tert-butylimido, bound by N"}, "about": "One reaction of two uncharged molecules in the gas. The first is a precursor for atomic layer or chemical vapour deposition, a fragment of one or the product of its earlier exchanges, and the other a co-reactant, etchant, by-product or radical that it may meet. Such reactions run where doses overlap, and are only analogues of those on a surface. The reaction was listed by rule, so the same pair may react faster in another way, and its molecules may never have been made. Each is taken as a monomer, though some, such as BH3 and many of Al's, dimerise. Formulas show which atoms are joined, and no multiple bonds.", "method": {"program": "PySCF 2.15.1, in Gaussian basis sets with density fitting. Elements beyond Kr have scalar-relativistic core potentials, and lighter ones no relativity.", "search": "The learned potential OrbMol-v2 searched each molecule's shapes, conformers and spins. It sought the path from random guesses with the bonds half made, and by drawing the free molecules together, and followed each saddle down on both sides. Isomers of one complex are taken to interconvert freely.", "structures": "The lowest few forms of each molecule and the lowest path's saddles were relaxed in ωB97X-D3(BJ), in def2-TZVP with def2-SVP on C and H. So were that path's intermediates, and the reactants' complex and the deepest one where the potential binds them by over 34 kJ/mol, in one whole spin. That functional also gave the harmonic vibrations (by finite differences), the dipoles, the Mayer bond orders and the Hirshfeld charges, whose free atoms are spherical, spin-restricted Hartree–Fock ones.", "energies": "Single points on those structures in def2-TZVPD, with no counterpoise correction. ωB97M-V is the main method, and each molecule has the spin that is lowest in it. Open shells are unrestricted, and so is a singlet saddle, pair's complex or molecule with a partly filled d shell, where ωB97X-D3(BJ) finds that lower. Those states were tested for stability only in that functional, from which the others start. The d⁰ molecules of Cr, Ru and Os were tested too, unless a doubt says otherwise, but are taken as open shells only where all four functionals prefer that by 8 kJ/mol or more, since exact exchange favours it. Other singlet molecules are restricted and untested. r²SCAN has no exact exchange, and usually puts barriers too low. Spin–orbit coupling is left out, but for the levels of free O, OH and halogen atoms, which are from separate first-order PBE0 runs in our DFT code.", "thermal_terms": "Ideal gases at 1 bar, of rigid rotors with unscaled harmonic vibrations, each in one conformer. The entropy of modes under about 100 cm⁻¹ is damped by Grimme's formula. All the methods share these terms.", "rates": "Transition-state theory from the free reactants over each saddle, with Eckart's tunnelling. That is in series with their meeting, as hard spheres 5 Å across, and with the products' parting, by detailed balance with such a meeting (or for a single product, with its falling apart at kT/h). They're forward rates, in the limit of high pressure, with any complex in a steady state. An error of 10 kJ/mol changes one eightfold at 300 °C. The shared entropies' error can be tenfold too, and isn't in the spread."}, "known_errors": ["Against measurements on small molecules, ωB97M-V missed three of our five marks. Its reaction enthalpies are off by 7 kJ/mol on average (8%) in 27 cases with no transition metal, which passed, and by 20 (24%) in 14 with one, which missed. Its 16 rates of abstraction are off threefold on average, which passed. Its 12 other rates are off twentyfold, and their changes between like cases by 106%, which missed. The worst are its only two of transition metals: Ti(NMe2)4 with NH3 is ten million times too slow, for no known reason, and Fe(CO)4 with H2, which changes spin, 20,000 times too fast. Its 20 activation energies are off by 7 kJ/mol (42%), which missed. In that order CCSD(T), which lacks that Ti case, is off by 6%, 16%, elevenfold, eightfold and 21%. Four more cases have no calculated rate. Nearly all the rates are of silanes and germanes, and none is of Mo, W, Ru, Rh or Ir, nor of an exchange between centres, a silylation, an addition to an oxo or a transfer of O.", "In 47 random cases with a rate, most of them small, a separate search from other random starts gave one over ten times higher in 1 (2%), by 300,000 times, and over ten times lower in 2.", "DFT refines only the potential's lowest saddle for a stage, unless that fails. "], "molecules": {"W((CH3)3CN)2(N(CH3)2)2": {"spin": "singlet", "reacting_bonds": ["W–N 1.97 Å, order 1.06"], "charges_e": ["W +0.65"], "dipole_D": 0.29, "symmetry_number": 2}, "SiH4": {"spin": "singlet", "reacting_bonds": ["H–Si 1.48 Å, order 0.96"], "dipole_D": 0.0, "symmetry_number": 12}, "W((CH3)3CN)2(N(CH3)2)(SiH3)": {"spin": "singlet", "reacting_bonds": ["W–Si 2.54 Å, order 1.00"], "charges_e": ["W +0.50"], "dipole_D": 2.73, "symmetry_number": 1}, "HN(CH3)2": {"spin": "singlet", "reacting_bonds": ["H–N 1.01 Å, order 0.98"], "dipole_D": 1.07, "symmetry_number": 1}}, "reaction_enthalpy_at_298_K_kJ_mol": {"ωB97M-V": 40.7, "PW6B95-D3(BJ)": 39.5, "PBE0-D3(BJ)": 35.2, "r²SCAN-D4": 46.6, "range": "11.4 kJ/mol, 28% of their mean size", "signs": "agree"}, "of_which_zero_point_kJ_mol": 12.5, "reaction_entropy_at_298_K_J_mol_K": 30.4, "ωB97M-V_reaction_free_energy_at_1_bar_kJ_mol": {"100 °C": 29.0, "200 °C": 25.4, "300 °C": 21.8, "400 °C": 18.1}, "paths": [{"whole_spin": "singlet", "tries": 236, "path": "The lowest found. A lower one may exist.", "stages": [{"saddle_between": "the reactants' complex and the products' complex, by descents in DFT", "imaginary_mode_cm-1": "554i", "enthalpy_over_the_free_reactants_at_298_K_kJ_mol": {"ωB97M-V": 136.3, "PBE0-D3(BJ)": 116.3, "r²SCAN-D4": 123.7, "range": "20.0 kJ/mol, 16% of their mean size", "signs": "agree"}, "of_which_zero_point_kJ_mol": 1.3, "entropy_at_298_K_J_mol_K": -149.9, "parting": ["W–N 2.11 Å, order 0.66", "H–Si 2.00 Å, order 0.55"], "forming": ["W–Si 3.69 Å, order 0.22", "H–N 1.19 Å, order 0.51"], "charge_on_the_first_reactants_atoms_e": 0.39, "structure_Å": "W 0.00 0.00 0.00; C -1.75 3.23 -1.92; H -1.70 4.27 -2.29; H -2.59 3.15 -1.21; H -1.96 2.57 -2.78; C -0.43 2.83 -1.24; C 0.73 2.93 -2.24; H 1.67 2.60 -1.75; H 0.55 2.28 -3.11; H 0.86 3.96 -2.60; C -0.17 3.73 -0.02; H 0.77 3.44 0.46; H -0.10 4.79 -0.32; H -0.99 3.63 0.71; N -0.55 1.46 -0.79; C 3.23 1.89 1.15; H 3.21 2.21 0.10; H 2.49 2.48 1.71; H 4.22 2.09 1.57; C 2.89 0.39 1.25; C 3.92 -0.45 0.48; H 4.92 -0.34 0.93; H 3.64 -1.51 0.51; H 3.98 -0.12 -0.57; C 2.84 -0.05 2.72; H 2.60 -1.12 2.79; H 3.81 0.13 3.22; H 2.07 0.52 3.26; N 1.60 0.14 0.66; C -1.14 -1.61 -2.25; H -1.88 -1.89 -1.48; H -1.50 -0.72 -2.80; H -1.05 -2.46 -2.96; N 0.15 -1.36 -1.61; C 1.26 -1.16 -2.54; H 1.27 -1.98 -3.29; H 1.17 -0.20 -3.07; H 2.20 -1.18 -1.98; C -0.99 -1.18 2.56; H 0.04 -1.57 2.51; H -1.07 -0.54 3.46; H -1.67 -2.04 2.67; N -1.32 -0.42 1.36; C -2.65 0.16 1.43; H -2.87 0.73 0.52; H -2.75 0.83 2.30; H -3.41 -0.64 1.53; Si 0.73 -3.56 0.61; H 1.64 -3.17 1.75; H -0.44 -4.16 1.37; H 1.42 -4.80 0.09; H 0.38 -2.27 -0.88"}], "lowest_complexes_found": [{"what": "the products' complex", "enthalpy_over_the_free_reactants_at_298_K_kJ_mol": {"ωB97M-V": 4.5, "PW6B95-D3(BJ)": 3.5, "PBE0-D3(BJ)": -1.3, "r²SCAN-D4": 11.1, "range": "12.4 kJ/mol, of values near zero", "signs": "too near zero to tell"}, "entropy_at_298_K_J_mol_K": -169.6, "parting": ["W–N 2.38 Å, order 0.34", "H–Si 2.79 Å, order 0.00"], "forming": ["W–Si 2.56 Å, order 0.97", "H–N 1.02 Å, order 0.94"], "charge_on_the_first_reactants_atoms_e": 0.06}]}], "rates": {"°C": [100, 200, 300, 400], "log10_rate_constant_cm3_per_molecule_and_s": {"ωB97M-V": [-33.2, -29.0, -26.2, -24.2], "PBE0-D3(BJ)": [-30.4, -26.8, -24.4, -22.7], "r²SCAN-D4": [-31.5, -27.6, -25.1, -23.3], "range": [2.8, 2.2, 1.8, 1.5]}, "ωB97M-V_log10_chance_per_collision": [-23.8, -19.7, -16.9, -15.0], "ωB97M-V_limited_at_300_°C_by": "a saddle", "ωB97M-V_tunnelling_factor_at_the_highest_saddle": [1.2, 1.1, 1.1, 1.1]}, "doubts": ["Some of these results are doubtful; see the notes after them."], "notes_on_the_results": {"doubts": ["The singlet saddle didn't converge in PW6B95-D3(BJ)."]}, "run_times": ["search over shapes, conformers and spins, with the learned potential OrbMol-v2, 2 runs (42 to 47 atoms): 169 to 465 s each on 16 vCPUs (AMD EPYC).", "ωB97X-D3(BJ) relaxations and vibrations, and single points in four functionals, in PySCF, 2 runs (42 to 47 atoms): 8,261 to 10,201 s each on 32 vCPUs (AMD EPYC, Intel Xeon).", "search over shapes, conformers and spins, with the learned potential OrbMol-v2, 2 runs (5 to 10 atoms): 13 to 25 s each on 4 vCPUs (AMD EPYC, Intel Xeon).", "ωB97X-D3(BJ) relaxations and vibrations, and single points in four functionals, in PySCF, 2 runs (5 to 10 atoms): 24 to 95 s each on 4 vCPUs (AMD EPYC).", "search for a reaction's path, with the learned potential OrbMol-v2 (52 atoms): 2,851 s on 16 vCPUs (Intel Xeon).", "ωB97X-D3(BJ) saddle search and vibrations, and single points in four functionals, in PySCF (52 atoms): 51,590 s on 32 vCPUs (AMD EPYC).", "ωB97X-D3(BJ) relaxation of a complex, its vibrations, and single points in four functionals, in PySCF (52 atoms): 22,435 s on 32 vCPUs (Intel Xeon).", "search for a reaction's path, with the learned potential OrbMol-v2 (52 atoms): 3,688 s on 32 vCPUs (AMD EPYC)."]}